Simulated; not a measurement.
{"property": "how strain changes a point defect's energies", "host": "zinc-blende ZnS", "formula": "ZnS", "defect": "Mn on a site of Zn", "symbol": "Mn_Zn", "method": "Plane-wave PAW DFT, in a supercell of 256 sites with one k-point away from Γ, Gaussian smearing of 0.01 eV and no symmetry, at 0 K and without vibrations, dispersion or spin–orbit coupling. Each charge starts from its own lowest site, structure and spin, which a search of many sites, rebonded shapes and random moves had found in r²SCAN and HSE06, without strain. HSE06 relaxed the atoms to 0.005 eV/Å without strain, and to 0.01 at each strain of the series. DD-r²SCAN and r²SCAN each moved the atoms again, without strain. Each method has its own lattice and elastic constants, and its cutoff's middle is 390 eV in HSE06, 570 eV in DD-r²SCAN and 570 eV in r²SCAN. DD-r²SCAN is a dielectric-dependent global hybrid on r²SCAN, whose 18.4% of exact exchange is the inverse of r²SCAN's optical permittivity. G₀W₀ gives only the slope of the host's gap, on r²SCAN's orbitals and lattice and among 6×6×6 k-points. Each relaxed cell was searched for lower electronic states, with an open shell's net spin held. A strained one starts from the unstrained structure and magnetic order, so another form may come lower under strain. Dipoles come from the stress less the perfect supercell's, averaged over the defect's own symmetry.", "known_error": "Against measurements, and as a share of their mean size, HSE06 missed the volumes of 12 dopants in Si, Ge, GaAs and diamond by 20% on average, the pressure shifts of 16 levels in Si, Ge, GaAs and InP by 19%, and the traceless dipoles of 6 defects in Si and diamond by 26%, with every clear sign right. Most of those levels' shifts are largely the band's own. No other host was checked, and so no oxide or nitride.", "definitions": "Strain and stress are positive in tension. The conventional cell's a lies along x and its b in the plane of x and y, and tensors are listed as xx, yy, zz, yz, xz and xy. The elastic dipole is minus the formation energy's slope in the strain, with the atoms' chemical potentials fixed. The relaxation volume is that energy's slope in the pressure, where 1 Å³ is 6.24 meV/GPa. It's the crystal's change of volume at a fixed number of sites. An atom's listed neighbours are only its nearest, and may leave out bonds that are over about a tenth longer. Under biaxial strain the crystal is a film on the named plane with a free face, and under uniaxial stress a bar along the named direction with free sides, both by linear elasticity.", "notes": [], "host_crystal": {"space_group": "F-43m", "a_b_c_Å": {"HSE06": [5.425, 5.425, 5.425], "DD-r²SCAN": [5.393, 5.393, 5.393], "r²SCAN": [5.39, 5.39, 5.39]}, "volume_per_atom_Å3": {"HSE06": 19.96, "DD-r²SCAN": 19.61, "r²SCAN": 19.58}, "bulk_modulus_GPa": {"HSE06": 75, "DD-r²SCAN": 80, "r²SCAN": 79}, "elastic_constants_in_HSE06_GPa": {"C11": 103, "C12": 61, "C44": 48}, "band_gap_eV": {"HSE06": 3.28, "DD-r²SCAN": 3.93, "r²SCAN": 2.71}, "gap_under_pressure_meV_per_GPa": {"HSE06": 63.2, "DD-r²SCAN": 61.7, "r²SCAN": 58.5, "G₀W₀": 63.8}}, "states": [{"charge": 0, "net_spin_μB": 5, "structure_in_HSE06": {"point_group_within_0.04_Å": "-43m", "in_words": "One Mn has 4 S at 2.42 Å, and lies on a site of Zn, which in the perfect crystal has 4 neighbours at a mean 2.35 Å. The largest moments, in μB, are 4.55 on Mn.", "nearest_atoms_Å": ["Mn 0.00 0.00 0.00", "S 1.40 1.40 1.40", "S -1.40 1.40 -1.40", "S -1.40 -1.40 1.40", "S 1.40 -1.40 -1.40"]}, "Bader_charges_and_volumes_in_HSE06": "Mn +1.25 e and 14.0 Å³; the perfect host's S -0.98 e and 26.7 Å³; the perfect host's Zn +0.98 e and 13.2 Å³", "elastic_dipole_eV": {"HSE06": [2.2, 2.2, 2.2, 0.0, 0.0, 0.0], "DD-r²SCAN": [2.6, 2.6, 2.6, 0.0, 0.0, 0.0], "r²SCAN": [2.1, 2.1, 2.1, 0.0, 0.0, 0.0]}, "relaxation_volume_Å3": {"HSE06": 4.7, "DD-r²SCAN": 5.2, "r²SCAN": 4.2}, "slopes_of_the_formation_energy": {"meV_per_%_of_biaxial_strain": {"(0 0 1)": {"HSE06": -18, "DD-r²SCAN": -21, "r²SCAN": -17}}, "meV_per_%_of_strain_under_uniaxial_stress": {"[1 1 0]": {"HSE06": -9, "DD-r²SCAN": -11, "r²SCAN": -9}}}}], "agreement_of_the_methods": "Each of the defect's volumes and slopes has 3 methods. Of the 3 that aren't close to zero, they agree on every sign, and their range is a median 19% of the largest size.", "series_in_HSE06": {"hydrostatic_pressure": {"volume_change_%": [-1.5, 0.0, 1.5], "pressure_GPa": [1.16, 0.0, -1.09], "band_gap_eV": [3.355, 3.284, 3.213], "charge_0": {"change_in_formation_energy_meV": [34, 0, -33], "mean_distance_from_Mn_to_its_4_nearest_S_Å": [2.405, 2.417, 2.429]}}, "biaxial_strain_on_(0 0 1)": {"strain_%": [-2.0, -1.0, 0.0, 1.0, 2.0], "stress_GPa": [-1.97, -0.95, 0.0, 0.9, 1.75], "volume_change_per_unit_strain": 0.82, "band_gap_eV": [3.3, 3.295, 3.284, 3.194, 3.108], "charge_0": {"change_in_formation_energy_meV": [33, 17, 0, -19, -40], "mean_distance_from_Mn_to_its_4_nearest_S_Å": [2.403, 2.41, 2.417, 2.423, 2.431]}}, "uniaxial_stress_along_[1 1 0]": {"strain_%": [-1.0, 0.0, 1.0], "stress_GPa": [-0.96, 0.0, 0.93], "volume_change_per_unit_strain": 0.42, "band_gap_eV": [3.26, 3.284, 3.237], "charge_0": {"change_in_formation_energy_meV": [9, 0, -10], "mean_distance_from_Mn_to_its_4_nearest_S_Å": [2.413, 2.417, 2.42]}}}, "run_times": ["HSE06 relaxation and search for lower states of the perfect supercell, in the DFT code (256 atoms): 50 s on one H200.", "HSE06 relaxation and search for lower states, in the DFT code (256 atoms): 59 s on one H100.", "HSE06 relaxations and searches for lower states under strain of the perfect supercell, in the DFT code, 3 runs (256 atoms): 87 to 178 s each on one H200.", "HSE06 relaxations and searches for lower states under strain, in the DFT code (256 atoms): 389 s on one H100.", "DD-r²SCAN relaxation and search for lower states of the perfect supercell, in the DFT code (256 atoms): 98 s on one H200.", "DD-r²SCAN relaxation and search for lower states, in the DFT code (256 atoms): 112 s on one H100.", "r²SCAN relaxation and search for lower states of the perfect supercell, in the DFT code (256 atoms): 295 s on 32 vCPUs (AMD EPYC).", "r²SCAN relaxation and search for lower states, in the DFT code (256 atoms): 636 s on 32 vCPUs (AMD EPYC 9755)."]}